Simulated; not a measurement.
{"title": "Sc dissolved in Ta₂AlC", "series": ["Guests in Ta₂AlC, on the Al site", "Guests in Ta₂AlC, on the Ta site", "Sc in conducting carbides, on a metal's site"], "method": "Plane-wave PAW DFT in our DFT code, in a neutral periodic cell of the ideal crystal, of fixed size, at 0 K, with no zero-point energy or spin–orbit coupling. The learned potential PET-OMat-S 1.0 proposed starting structures, and gives none of the values. r²SCAN relaxed them with quicker settings: a 2×2×2 k-mesh, a smearing of 0.2 eV, coarser grids, larger cores for a host's late metals, and plane waves that fade out around 390 eV. r²SCAN's energies are single points at those structures, on a 6×6×5 mesh (interpolated from a coarser one) with that cutoff at 390 eV and a search for lower electronic and magnetic states, and are extrapolated from a smearing of 0.1 eV to none. PBEsol, RPBE and optB86b-vdW gave single points on the coarse mesh, with spin only where r²SCAN has moments and with those structures stretched to each one's own lattice, and take r²SCAN's correction for the mesh. Tantalum has 13 valence electrons.", "definitions": "A solution energy is that of putting one guest atom in the crystal, and is positive where that costs energy. The guest comes from hexagonal close-packed Sc. A removed host atom joins its own pure element (body-centred cubic Ta; face-centred cubic Al; diamond), so energies for different sites aren't for one equilibrium. A relaxation volume is by how much the defect would swell the crystal at a fixed shape (which the bulk modulus also assumes), from the cell's pressure. The strain energy is roughly what that swelling would take off the solution energy, and hasn't been taken off.", "known_errors": "These solution energies haven't been checked against measurements. In tests, a final mesh 1.6 times as dense moved 9 solution energies by 0.03 eV on average (0.9% of their size, and 0.06 eV at most). Cells of twice the size moved 15 solution energies by 0.05 eV on average (1.4% of their size, and 0.19 eV at most). VASP in our DFT code's place moved 9 solution energies by 0.01 eV on average (0.3% of their size, and 0.03 eV at most).", "host": {"name": "Ta₂AlC", "structure": "layered MAX phase", "space_group": "P6_3/mmc (194)", "r²SCAN lattice constants, Å": [3.076, 3.076, 13.93], "r²SCAN bulk modulus, GPa": 205, "supercell": "128 sites, at least 12.3 Å from their images", "formation energy, eV per atom": {"r²SCAN": -0.62, "PBEsol": -0.58, "RPBE": -0.56, "optB86b-vdW": -0.57}}, "sites": {"on the Ta site": {"solution energy, eV": {"against pure Ta": {"r²SCAN": -0.52, "PBEsol": -0.41, "RPBE": -0.4, "optB86b-vdW": -0.51}}, "agreement": "r²SCAN, PBEsol, RPBE and optB86b-vdW put it from -0.52 to -0.40 eV, a spread of 23% of r²SCAN's value.", "in r²SCAN": {"guest's nearest atoms' distances, Å": {"C": [2.23, 2.24, 2.24], "Al": [2.84, 2.85, 2.85]}, "guest's moment, μB": 0.0, "relaxation volume, Å³": 3.4, "those distances in the perfect crystal, Å": {"C": [2.18, 2.18, 2.18]}, "guest's distance from the site, Å": 0.06, "largest move of a host atom, Å": 0.05, "strain energy of the fixed cell, eV": 0.0, "atoms around the guest (x y z from it, Å)": "C 0.00 -1.80 -1.32; C 1.56 0.91 -1.32; C -1.56 0.91 -1.32; Al 1.58 -0.91 2.19; Al -1.58 -0.91 2.19; Al 0.00 1.83 2.19; Ta 3.08 0.01 -0.07; Ta 1.54 2.67 -0.07; Ta -1.55 2.67 -0.07; Ta -3.08 0.01 -0.07; Ta 1.53 -2.68 -0.07; Ta -1.54 -2.68 -0.07; Ta 1.53 -0.87 -2.56; Ta -1.53 -0.87 -2.56; Ta 0.00 1.78 -2.56"}}, "on the Al site": {"solution energy, eV": {"against pure Al": {"r²SCAN": 0.68, "PBEsol": 0.71, "RPBE": 0.71, "optB86b-vdW": 0.68}}, "agreement": "r²SCAN, PBEsol, RPBE and optB86b-vdW put it from 0.68 to 0.71 eV, a spread of 4% of r²SCAN's value.", "in r²SCAN": {"guest's nearest atoms' distances, Å": {"Ta": [2.91, 2.91, 2.91, 2.91, 2.91, 2.91], "Al": [3.05, 3.05, 3.06, 3.06, 3.07, 3.07]}, "guest's moment, μB": 0.0, "relaxation volume, Å³": 6.9, "those distances in the perfect crystal, Å": {"Ta": [2.85, 2.85, 2.85, 2.85, 2.85, 2.85], "Al": [3.08, 3.08, 3.08, 3.08, 3.08, 3.08]}, "guest's distance from the site, Å": 0.02, "largest move of a host atom, Å": 0.07, "strain energy of the fixed cell, eV": 0.02, "atoms around the guest (x y z from it, Å)": "Ta 0.00 -1.79 2.29; Ta 0.00 -1.79 -2.29; Ta -1.56 0.91 -2.29; Ta 1.56 0.91 -2.29; Ta 1.56 0.91 2.29; Ta -1.56 0.91 2.29; Al 1.49 -2.66 0.00; Al -1.49 -2.66 0.00; Al 3.05 0.06 0.00; Al -3.05 0.06 0.00; Al 1.56 2.64 0.00; Al -1.56 2.64 0.00"}}}, "run_times": ["r²SCAN relaxation of the perfect supercell, in our DFT code (128 atoms): 80 s on 16 vCPUs (AMD EPYC).", "r²SCAN single points at the full cutoff, on the fine mesh with a search for lower electronic states, and on the coarse mesh, in our DFT code (128 atoms): 468 s on 32 vCPUs (AMD EPYC).", "single points in PBEsol, RPBE, optB86b-vdW, in our DFT code (128 atoms): 204 s on 8 vCPUs (AMD EPYC).", "relaxations of a reference crystal or molecule in each functional, in our DFT code, 10 runs (1 to 8 atoms): 4 to 43 s each on 8 vCPUs (AMD EPYC, Intel Xeon).", "a search for single sites' forms with the learned potential PET-OMat-S 1.0, which only proposes structures, 2 runs (128 atoms): 73 to 87 s each on 4 vCPUs (AMD EPYC).", "r²SCAN relaxations of one site, in our DFT code, 2 runs (128 atoms): 86 to 130 s each on 8 vCPUs (AMD EPYC 9755).", "r²SCAN single points at the full cutoff, on the fine mesh with a search for lower electronic states, and on the coarse mesh, in our DFT code, 2 runs (128 atoms): 30 to 36 s each on one H100.", "single points in PBEsol, RPBE, optB86b-vdW, in our DFT code, 2 runs (128 atoms): 10 to 15 s each on one H100."]}